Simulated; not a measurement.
{"formula": "EuAtCl", "space_group": "Pnma", "property": "Bader charges", "method": {"name": "r²SCAN+rVV10, with Bader's analysis of the density", "program": "our DFT code", "known_error": "In our tests on over 100 crystals, our DFT code's and VASP's mean charges of an element differed by 0.01 e in the median, and by about 0.3 e at most, in perchlorates, where our DFT code's match a calculation with all the electrons."}, "notes": ["A Bader charge is not an oxidation state: in a salt it's usually smaller, and in an alloy it also counts how the atoms share the space.", "Our own script averages the atoms' charges, and gives any maximum of the density on a bond between two like atoms of a non-metal or metalloid to those atoms.", "The values leave out spin–orbit coupling.", "The remaining notes are on the crystal's structure and ground state.", "Nearly all the compounds of At from which the hull is built are copies of like elements' compounds, so a missing competing phase is likelier than usual.", "r²SCAN can make the volume of a compound of divalent Eu 5% too small. Spin–orbit coupling, left out unless a result names it, is strong in At. In our r²SCAN tests it raised four astatides' formation energies by 0.2 eV per At atom, lowered KAtF₄'s by as much, and narrowed the astatides' gaps by up to 0.9 eV.", "r²SCAN puts europium's filled 4f states too high, so the real gap may be much wider than r²SCAN's.", "The ground state's two gaps alone don't show whether spin–orbit coupling has inverted the bands.", "With spin–orbit coupling a gap in r²SCAN+rVV10 is usually too narrow, unless the bands are inverted, so it needn't be nearer the real one than the gap without.", "r²SCAN+rVV10 can choose the wrong magnetic order, or give one to a crystal that really has none."], "values": {"mean_charges_e": {"Eu": 1.52, "At": -0.69, "Cl": -0.83}, "mean_basin_volumes_Å3": {"Eu": 21.2, "At": 44.8, "Cl": 27.5}}, "structure": {"cell": {"a": 8.271, "b": 4.696, "c": 9.632}, "sites": [["Eu", "4c", 0.2094, 0.25, 0.1171], ["At", "4c", 0.4754, 0.25, 0.8309], ["Cl", "4c", 0.3569, 0.25, 0.4376]], "relaxed_in": "r²SCAN+rVV10", "starting_structure": "a guess, made by putting other elements into another crystal's structure, with its cell estimated from like compounds, by learned potentials and a fit to DFT's volumes"}, "ground_state": {"method": "r²SCAN+rVV10", "program": "our DFT code", "energy_above_hull_meV_per_atom": 0, "magnetic_order": "ferromagnetic"}, "run_times": {"this_property": ["Our DFT code, r²SCAN+rVV10 single point with Bader charges (12 atoms, 112 k-points, spin-polarised): 1.8 min on 16 vCPUs (Intel Xeon)."]}}